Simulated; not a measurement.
{"reaction": "MoI4 + N2H4 → Mo(NH2NH)I3 + HI", "what": "Protolysis in the gas: the NH2NH of N2H4 takes the place of I on Mo, and that leaves with its H.", "about": "One reaction of two uncharged molecules in the gas. The first is a precursor for atomic layer or chemical vapour deposition, a fragment of one or the product of its earlier exchanges, and the other a co-reactant, etchant, by-product or radical that it may meet. Such reactions run where doses overlap, and are only analogues of those on a surface. The reaction was listed by rule, so the same pair may react faster in another way, and its molecules may never have been made. Each is taken as a monomer, though some, such as BH3 and many of Al's, dimerise. Formulas show which atoms are joined, and no multiple bonds.", "method": {"program": "PySCF 2.15.1, in Gaussian basis sets with density fitting. Elements beyond Kr have scalar-relativistic core potentials, and lighter ones no relativity.", "search": "The learned potential OrbMol-v2 searched each molecule's shapes, conformers and spins. It sought the path from random guesses with the bonds half made, and by drawing the free molecules together, and followed each saddle down on both sides. Isomers of one complex are taken to interconvert freely.", "structures": "The lowest few forms of each molecule and the lowest path's saddles were relaxed in ωB97X-D3(BJ), in def2-TZVP with def2-SVP on C and H. So were that path's intermediates, and the reactants' complex and the deepest one where the potential binds them by over 34 kJ/mol, in one whole spin. That functional also gave the harmonic vibrations (by finite differences), the dipoles, the Mayer bond orders and the Hirshfeld charges, whose free atoms are spherical, spin-restricted Hartree–Fock ones.", "energies": "Single points on those structures in def2-TZVPD, with no counterpoise correction. ωB97M-V is the main method, and each molecule has the spin that is lowest in it. Open shells are unrestricted, and so is a singlet saddle, pair's complex or molecule with a partly filled d shell, where ωB97X-D3(BJ) finds that lower. Those states were tested for stability only in that functional, from which the others start. The d⁰ molecules of Cr, Ru and Os were tested too, unless a doubt says otherwise, but are taken as open shells only where all four functionals prefer that by 8 kJ/mol or more, since exact exchange favours it. Other singlet molecules are restricted and untested. r²SCAN has no exact exchange, and usually puts barriers too low. Spin–orbit coupling is left out, but for the levels of free O, OH and halogen atoms, which are from separate first-order PBE0 runs in our DFT code.", "CCSD(T)": "On restricted Hartree–Fock orbitals with a frozen core, in def2-TZVPP, plus MP2's change on going to def2-QZVPP. It isn't extrapolated to a complete basis. Transition metals' outer s and p shells, and the d shells of Ga to Br and In to I, are correlated in these valence bases with no counterpoise correction, which overbinds their saddles and complexes (by up to 26 kJ/mol, or 39%, in a few tests in MP2).", "thermal_terms": "Ideal gases at 1 bar, of rigid rotors with unscaled harmonic vibrations, each in one conformer. The entropy of modes under about 100 cm⁻¹ is damped by Grimme's formula. All the methods share these terms.", "rates": "Transition-state theory from the free reactants over each saddle, with Eckart's tunnelling. That is in series with their meeting, as hard spheres 5 Å across, and with the products' parting, by detailed balance with such a meeting (or for a single product, with its falling apart at kT/h). They're forward rates, in the limit of high pressure, with any complex in a steady state. An error of 10 kJ/mol changes one eightfold at 300 °C. The shared entropies' error can be tenfold too, and isn't in the spread."}, "known_errors": ["Against measurements on small molecules, ωB97M-V missed three of our five marks. Its reaction enthalpies are off by 7 kJ/mol on average (8%) in 27 cases with no transition metal, which passed, and by 20 (24%) in 14 with one, which missed. Its 16 rates of abstraction are off threefold on average, which passed. Its 12 other rates are off twentyfold, and their changes between like cases by 106%, which missed. The worst are its only two of transition metals: Ti(NMe2)4 with NH3 is ten million times too slow, for no known reason, and Fe(CO)4 with H2, which changes spin, 20,000 times too fast. Its 20 activation energies are off by 7 kJ/mol (42%), which missed. In that order CCSD(T), which lacks that Ti case, is off by 6%, 16%, elevenfold, eightfold and 21%. Four more cases have no calculated rate. Nearly all the rates are of silanes and germanes, and none is of Mo, W, Ru, Rh or Ir, nor of an exchange between centres, a silylation, an addition to an oxo or a transfer of O.", "In 47 random cases with a rate, most of them small, a separate search from other random starts gave one over ten times higher in 1 (2%), by 300,000 times, and over ten times lower in 2.", "DFT refines only the potential's lowest saddle for a stage, unless that fails. "], "molecules": {"MoI4": {"spin": "triplet", "other_spins_over_it_kJ_mol": {"singlet, as one determinant that mixes spins (⟨S²⟩ is 1.01 in ωB97M-V), so the pure spin's gap can be twice this": {"ωB97M-V": 33.4, "PW6B95-D3(BJ)": 30.6, "PBE0-D3(BJ)": 33.5, "r²SCAN-D4": 39.8}}, "reacting_bonds": ["Mo–I 2.53 Å, order 1.28"], "charges_e": ["Mo +0.34"], "dipole_D": 0.0, "symmetry_number": 12}, "N2H4": {"spin": "singlet", "reacting_bonds": ["H–N 1.02 Å, order 0.99"], "dipole_D": 2.04, "symmetry_number": 2}, "Mo(NH2NH)I3": {"spin": "triplet", "other_spins_over_it_kJ_mol": {"singlet, as one determinant that mixes spins (⟨S²⟩ is 0.97 in ωB97M-V), so the pure spin's gap can be twice this": {"ωB97M-V": 32.7, "PW6B95-D3(BJ)": 29.5, "PBE0-D3(BJ)": 32.3, "r²SCAN-D4": 37.3}}, "reacting_bonds": ["Mo–N 1.91 Å, order 1.04; summed over that group's 2 donor atoms, 1.47"], "charges_e": ["Mo +0.43"], "dipole_D": 6.05, "symmetry_number": 1}, "HI": {"spin": "singlet", "reacting_bonds": ["H–I 1.61 Å, order 0.99"], "dipole_D": 0.51, "symmetry_number": 1}}, "reaction_enthalpy_at_298_K_kJ_mol": {"ωB97M-V": -12.4, "PW6B95-D3(BJ)": 8.3, "PBE0-D3(BJ)": 3.9, "r²SCAN-D4": 3.1, "CCSD(T)": 4.4, "range": "20.7 kJ/mol, of values near zero", "signs": "differ"}, "of_which_zero_point_kJ_mol": -13.3, "reaction_entropy_at_298_K_J_mol_K": 3.4, "ωB97M-V_reaction_free_energy_at_1_bar_kJ_mol": {"100 °C": -14.1, "200 °C": -15.3, "300 °C": -16.8, "400 °C": -18.6}, "paths": [{"whole_spin": "triplet", "tries": 266, "path": "The lowest found. A lower one may exist.", "stages": [{"saddle_between": "the reactants' complex and the products' complex, by descents in DFT", "imaginary_mode_cm-1": "700i", "enthalpy_over_the_free_reactants_at_298_K_kJ_mol": {"ωB97M-V": -12.7, "PW6B95-D3(BJ)": -3.1, "PBE0-D3(BJ)": -21.3, "r²SCAN-D4": -23.3, "range": "20.2 kJ/mol, 134% of their mean size", "signs": "agree"}, "of_which_zero_point_kJ_mol": -10.3, "entropy_at_298_K_J_mol_K": -155.0, "parting": ["Mo–I 4.50 Å, order 0.04", "H–N 1.38 Å, order 0.28"], "forming": ["Mo–N 2.00 Å, order 0.80; summed over that group's 2 donor atoms, 1.28", "H–I 1.81 Å, order 0.71"], "charge_on_the_first_reactants_atoms_e": -0.25, "spin_on_them": 1.95, "structure_Å": "Mo 0.00 0.00 0.00; I 1.35 -2.11 -0.59; I 1.29 2.15 -0.46; I -0.30 -0.14 2.55; I -3.00 2.73 -1.94; N -1.80 0.04 -0.88; H -2.46 1.23 -1.10; H -2.45 -0.75 -0.87; N -0.91 0.03 -1.97; H -1.03 0.88 -2.52; H -0.92 -0.82 -2.53"}], "lowest_complexes_found": [{"what": "the reactants' complex", "enthalpy_over_the_free_reactants_at_298_K_kJ_mol": {"ωB97M-V": -114.1, "PW6B95-D3(BJ)": -101.6, "PBE0-D3(BJ)": -105.7, "r²SCAN-D4": -90.8, "range": "23.3 kJ/mol, 23% of their mean size", "signs": "agree"}, "entropy_at_298_K_J_mol_K": -173.2, "parting": ["Mo–I 2.70 Å, order 0.95", "H–N 1.02 Å, order 0.91"], "forming": ["Mo–N 2.15 Å, order 0.49; summed over that group's 2 donor atoms, 0.98", "H–I 2.93 Å, order 0.03"], "charge_on_the_first_reactants_atoms_e": -0.44, "spin_on_them": 1.97}]}], "rates": {"°C": [100, 200, 300, 400], "log10_rate_constant_cm3_per_molecule_and_s": {"ωB97M-V": [-12.8, -13.0, -13.1, -13.1], "PW6B95-D3(BJ)": [-14.1, -14.1, -14.0, -13.9], "PBE0-D3(BJ)": [-11.6, -12.1, -12.3, -12.5], "r²SCAN-D4": [-11.3, -11.8, -12.1, -12.3], "range": [2.8, 2.3, 1.9, 1.6]}, "ωB97M-V_log10_chance_per_collision": [-3.4, -3.7, -3.8, -3.9], "ωB97M-V_limited_at_300_°C_by": "a saddle", "ωB97M-V_tunnelling_factor_at_the_highest_saddle": [1.0, 1.0, 1.0, 1.0]}, "run_times": ["search over shapes, conformers and spins, with the learned potential OrbMol-v2, 4 runs (2 to 9 atoms): 7 to 41 s each on 4 vCPUs (AMD EPYC, Intel Xeon).", "ωB97X-D3(BJ) relaxations and vibrations, and single points in four functionals, in PySCF (5 atoms): 7,653 s on 16 vCPUs (AMD EPYC).", "ωB97X-D3(BJ) relaxations and vibrations, and single points in four functionals, in PySCF, 2 runs (2 to 6 atoms): 11 to 35 s each on 4 vCPUs (AMD EPYC).", "ωB97X-D3(BJ) relaxations and vibrations, and single points in four functionals, in PySCF (9 atoms): 4,999 s on 8 vCPUs (AMD EPYC).", "search for a reaction's path, with the learned potential OrbMol-v2, 2 runs (11 atoms): 331 to 538 s each on 16 vCPUs (AMD EPYC).", "ωB97X-D3(BJ) saddle search and vibrations, and single points in four functionals, in PySCF (11 atoms): 3,737 s on 16 vCPUs (AMD EPYC).", "ωB97X-D3(BJ) relaxation of a complex, its vibrations, and single points in four functionals, in PySCF (11 atoms): 2,056 s on 16 vCPUs (AMD EPYC).", "CCSD(T) in a triple-zeta basis, and MP2 in that and a quadruple-zeta one, in PySCF, 2 runs (5 to 9 atoms): 5,067 to 13,358 s each on 32 vCPUs (AMD EPYC).", "CCSD(T) in a triple-zeta basis, and MP2 in that and a quadruple-zeta one, in PySCF, 2 runs (2 to 6 atoms): 5 to 22 s each on 4 vCPUs (AMD EPYC)."]}